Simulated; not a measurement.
{"reaction": "Hf(N(CH3)2)3Cp + Si(NH2)4 → Hf(N(CH3)2)3(NH2) + Si(NH2)3(cyclo[CHCHCHCHCH])", "site": "Si(NH2)4 stands for an amino group. The surface is silicon nitride.", "what": "Exchange. It breaks Hf–C and Si–N, and makes Hf–N and Si–C.", "abbreviations": {"Cp": "cyclopentadienyl, C5H5"}, "about": "In area-selective deposition, unwanted growth often starts at a few sites or flaws of the surface that should stay bare. This is one first reaction at such a site, of a precursor, a fragment of one, an inhibitor, a co-reactant or a by-product. The second reactant is a small molecule that stands for one site of a surface, and its other groups only cap the bonds that would go on into the solid. It's free in the gas, so it lacks the solid's stiffness, crowding and neighbouring sites, and a cap that bends round and binds can set a value or a trend. Each molecule is taken as a monomer, though some dimerise, as many of Al's do. The entropies and rates are those of two free molecules, so they don't give a chance of sticking to a surface. The reaction was listed by rule, so the same pair may react faster in another way, and its molecules may never have been made. A complex may be held by a cap, and needn't be the lowest. Formulas show which atoms were joined at the start, and no multiple bonds.", "method": {"program": "PySCF 2.15.1, in Gaussian basis sets with density fitting. Elements beyond Kr have scalar-relativistic core potentials, and lighter ones no relativity.", "search": "The learned potential OrbMol-v2 searched each molecule's shapes, conformers and spins. It sought the path from random guesses with the bonds half made, and by drawing the free molecules together, and followed each saddle down on both sides. Isomers of one complex are taken to interconvert freely.", "structures": "The lowest few forms of each molecule and the lowest path's saddles were relaxed in ωB97X-D3(BJ), in def2-TZVP with def2-SVP on C and H. So were that path's intermediates, and the reactants' complex and the deepest one where the potential binds them by over 34 kJ/mol, in one whole spin. That functional also gave the harmonic vibrations (by finite differences), the dipoles, the Mayer bond orders and the Hirshfeld charges, whose free atoms are spherical, spin-restricted Hartree–Fock ones.", "energies": "Single points on those structures in def2-TZVPD, with no counterpoise correction. ωB97M-V is the main method, and each molecule has the spin that is lowest in it. Open shells are unrestricted, and so is a singlet saddle, pair's complex or molecule with a partly filled d shell, where ωB97X-D3(BJ) finds that lower. Those states were tested for stability only in that functional, from which the others start. The d⁰ molecules of Cr, Ru and Os were tested too, unless a doubt says otherwise, but are taken as open shells only where all four functionals prefer that by 8 kJ/mol or more, since exact exchange favours it. Other singlet molecules are restricted and untested. r²SCAN has no exact exchange, and usually puts barriers too low. Spin–orbit coupling is left out, but for the levels of free O, OH and halogen atoms, which are from separate first-order PBE0 runs in our DFT code.", "thermal_terms": "Ideal gases at 1 bar, of rigid rotors with unscaled harmonic vibrations, each in one conformer. The entropy of modes under about 100 cm⁻¹ is damped by Grimme's formula. All the methods share these terms.", "rates": "Transition-state theory from the free reactants over each saddle, with Eckart's tunnelling. That is in series with their meeting, as hard spheres 5 Å across, and with the products' parting, by detailed balance with such a meeting (or for a single product, with its falling apart at kT/h). They're forward rates, in the limit of high pressure, with any complex in a steady state. An error of 10 kJ/mol changes one eightfold at 300 °C. The shared entropies' error can be tenfold too, and isn't in the spread."}, "known_errors": ["Against measurements on small molecules, ωB97M-V missed three of our five marks. Its reaction enthalpies are off by 7 kJ/mol on average (8%) in 27 cases with no transition metal, which passed, and by 20 (24%) in 14 with one, which missed. Its 16 rates of abstraction are off threefold on average, which passed. Its 12 other rates are off twentyfold, and their changes between like cases by 106%, which missed. The worst are its only two of transition metals: Ti(NMe2)4 with NH3 is ten million times too slow, for no known reason, and Fe(CO)4 with H2, which changes spin, 20,000 times too fast. Its 20 activation energies are off by 7 kJ/mol (42%), which missed. In that order CCSD(T), which lacks that Ti case, is off by 6%, 16%, elevenfold, eightfold and 21%. Four more cases have no calculated rate. Nearly all the rates are of silanes and germanes, and none is of Mo, W, Ru, Rh or Ir, nor of an exchange between centres, a silylation, an addition to an oxo or a transfer of O.", "In 47 random cases with a rate, most of them small, a separate search from other random starts gave one over ten times higher in 1 (2%), by 300,000 times, and over ten times lower in 2.", "DFT refines only the potential's lowest saddle for a stage, unless that fails. ", "No site's model was checked against a measurement on a surface. So a small difference between two sites may be chance."], "molecules": {"Hf(N(CH3)2)3Cp": {"spin": "singlet", "reacting_bonds": ["Hf–C 2.51 Å, order 0.35; summed over that group's 5 donor atoms, 1.60"], "charges_e": ["Hf +0.63"], "dipole_D": 0.23, "symmetry_number": 1}, "Si(NH2)4": {"spin": "singlet", "reacting_bonds": ["Si–N 1.72 Å, order 1.18"], "charges_e": ["Si +0.46"], "dipole_D": 0.01, "symmetry_number": 4}, "Hf(N(CH3)2)3(NH2)": {"spin": "singlet", "reacting_bonds": ["Hf–N 2.07 Å, order 1.08"], "charges_e": ["Hf +0.71"], "dipole_D": 0.42, "symmetry_number": 1}, "Si(NH2)3(cyclo[CHCHCHCHCH])": {"spin": "singlet", "reacting_bonds": ["Si–C 1.91 Å, order 0.92"], "charges_e": ["Si +0.45"], "dipole_D": 1.3, "symmetry_number": 1}}, "reaction_enthalpy_at_298_K_kJ_mol": {"ωB97M-V": 136.4, "PW6B95-D3(BJ)": 143.4, "PBE0-D3(BJ)": 127.1, "r²SCAN-D4": 127.7, "range": "16.3 kJ/mol, 12% of their mean size", "signs": "agree"}, "of_which_zero_point_kJ_mol": -11.9, "reaction_entropy_at_298_K_J_mol_K": 67.4, "ωB97M-V_reaction_free_energy_at_1_bar_kJ_mol": {"100 °C": 111.9, "200 °C": 106.1, "300 °C": 100.3, "400 °C": 94.6}, "paths": [{"whole_spin": "singlet", "tries": 260, "path": "The lowest found. A lower one may exist.", "stages": [{"imaginary_mode_cm-1": "46i", "enthalpy_over_the_free_reactants_at_298_K_kJ_mol": {"ωB97M-V": 78.2, "PW6B95-D3(BJ)": 72.4, "PBE0-D3(BJ)": 69.6, "r²SCAN-D4": 72.6, "range": "8.6 kJ/mol, 12% of their mean size", "signs": "agree"}, "of_which_zero_point_kJ_mol": 12.1, "entropy_at_298_K_J_mol_K": -226.1, "parting": ["Hf–C 3.23 Å, order 0.10; summed over that group's 5 donor atoms, 0.15", "Si–N 1.80 Å, order 0.93"], "forming": ["Hf–N 2.34 Å, order 0.51", "Si–C 2.11 Å, order 0.71"], "other_bonds_between_the_two": ["Hf–N 2.38 Å, order 0.47"], "charge_on_the_first_reactants_atoms_e": -0.1, "structure_Å": "Hf 0.00 0.00 0.00; C 2.99 -0.67 -0.81; H 3.16 -1.48 -1.55; H 2.89 0.27 -1.38; H 3.91 -0.60 -0.20; N 1.82 -0.91 0.00; C 1.89 -2.16 0.72; H 0.95 -2.35 1.27; H 2.70 -2.17 1.47; H 2.05 -3.02 0.03; C 1.23 2.51 -1.25; H 1.93 2.27 -0.44; H 1.84 2.66 -2.17; H 0.76 3.49 -1.02; N 0.25 1.45 -1.43; C -0.62 1.71 -2.55; H -0.06 1.82 -3.50; H -1.34 0.89 -2.67; H -1.20 2.65 -2.42; C -2.53 -1.66 -1.16; H -2.68 -2.75 -1.11; H -3.04 -1.31 -2.09; H -3.08 -1.21 -0.32; N -1.14 -1.30 -1.14; C -0.44 -1.88 -2.28; H -0.88 -1.53 -3.25; H -0.50 -2.98 -2.27; H 0.62 -1.60 -2.28; C -3.35 1.67 0.07; H -3.55 1.53 -0.99; C -2.23 2.25 0.61; H -1.43 2.72 0.03; C -2.29 2.16 2.08; H -1.97 3.04 2.65; C -3.62 1.61 2.35; H -4.04 1.43 3.34; C -4.22 1.26 1.16; H -5.18 0.75 1.05; N -1.31 1.20 4.41; H -0.88 0.76 5.20; H -2.04 1.85 4.65; Si -0.87 0.78 2.80; N 0.36 1.59 1.74; H 1.32 1.47 2.03; H 0.20 2.55 1.48; N 0.43 -0.43 3.24; H 0.12 -1.25 3.75; H 1.24 -0.08 3.73; N -1.55 -0.46 1.69; H -1.44 -1.43 1.98; H -2.51 -0.30 1.42"}]}], "rates": {"°C": [100, 200, 300, 400], "log10_rate_constant_cm3_per_molecule_and_s": {"ωB97M-V": [-29.2, -26.7, -25.1, -24.0], "PW6B95-D3(BJ)": [-28.4, -26.1, -24.6, -23.5], "PBE0-D3(BJ)": [-28.0, -25.8, -24.3, -23.3], "r²SCAN-D4": [-28.4, -26.1, -24.6, -23.5], "range": [1.2, 0.9, 0.8, 0.7]}, "ωB97M-V_log10_chance_per_collision": [-19.6, -17.2, -15.6, -14.5], "ωB97M-V_limited_at_300_°C_by": "a saddle", "ωB97M-V_tunnelling_factor_at_the_highest_saddle": [1.0, 1.0, 1.0, 1.0]}, "doubts": ["Some of these results are doubtful; see the notes after them."], "notes_on_the_results": {"doubts": ["The highest saddle is also held by another of the model's groups (Hf–N 2.38 Å, order 0.47). Unless that is a neighbouring group of the site itself, a surface may not offer it, so the saddle may lie too low."]}, "run_times": ["search over shapes, conformers and spins, with the learned potential OrbMol-v2, 2 runs (31 to 38 atoms): 124 to 230 s each on 16 vCPUs (AMD EPYC).", "ωB97X-D3(BJ) relaxations and vibrations, and single points in four functionals, in PySCF, 2 runs (31 to 38 atoms): 3,778 to 7,710 s each on 16 vCPUs (AMD EPYC).", "search over shapes, conformers and spins, with the learned potential OrbMol-v2, 2 runs (13 to 20 atoms): 44 to 74 s each on 4 vCPUs (AMD EPYC).", "ωB97X-D3(BJ) relaxations and vibrations, and single points in four functionals, in PySCF, 2 runs (13 to 20 atoms): 249 to 1,189 s each on 8 vCPUs (AMD EPYC).", "search for a reaction's path, with the learned potential OrbMol-v2 (51 atoms): 9,213 s on 16 vCPUs (AMD EPYC).", "ωB97X-D3(BJ) saddle search and vibrations, and single points in four functionals, in PySCF (51 atoms): 26,237 s on 32 vCPUs (AMD EPYC).", "ωB97X-D3(BJ) relaxation of a complex, in PySCF (51 atoms): 3,134 s on 32 vCPUs (AMD EPYC).", "search for a reaction's path, with the learned potential OrbMol-v2 (51 atoms): 7,306 s on 32 vCPUs (AMD EPYC)."]}